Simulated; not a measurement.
{"material": "R-3m CuAlO₂(01-12) on I4/mcm RbN₃(112)", "family": "junctions of semiconductors and insulators", "design": {"substrate": "RbN3", "film": "CuAlO2", "fit": 1}, "method": "One abrupt interface between two stoichiometric slabs in vacuum, at 0 K, with the film strained to the substrate. Indices are on the axes of each space group's standard setting. Each crystal was relaxed beforehand in r²SCAN+rVV10 in VASP. The learned potential PET-MAD ranked its faces and endings, and with D3 chose the arrangement, and but for magnetic metals and some other magnets set the film's thinning and inner displacements and each slab's far face, which DFT holds as they are. r²SCAN+rVV10 in our DFT code (PAW, 480 eV, dipole correction) relaxed up to 6 Å on each side of the interface, and the same atoms of each slab alone, for up to three pairs of endings. The values are those of the pair with the highest work of separation less the cost of its two cuts, which is the potential's less what the bare slabs gain in DFT. Band edges are those of the unstrained bulk crystals in HSE06, plus any spin–orbit shift from r²SCAN in VASP, lined up by the atoms' potentials in each slab's middle, and followed to the interface along any field there.", "check_against_measurements": {"summary": "The valence offsets were compared with published measurements on 103 pairs, whatever face was measured, and the conduction offsets on 40, many of them derived from measured gaps. They were 0.91 and 0.93 eV off (root mean square). Half of the valence offsets were within 0.38 eV, but 19 missed by over 1 eV, and the worst by 3.9 eV. Sorted afterwards, those with a face that is said to be made neutral by a partly filled plane, or with a warning of a field, did no better than predicting no change, and those with a gap of over 6 eV were about 1.2 eV off. The work and the dipole are unchecked. About a fifth of the library was added after this comparison: most of its magnets, ordered alloys and semimetals, every crystal of over 24 atoms, and those with Pr, Nd or a noble gas.", "properties": {"valence offset": {"bar": "missed, with a mean error in a change of 0.92 eV, against a bar of 0.35 and 1.76 for predicting no change", "least_change_taken_as_resolved": "0.95 eV"}, "conduction offset": {"bar": "missed, with a mean error in a change of 0.70 eV, against a bar of 0.35 and 1.42 for predicting no change", "least_change_taken_as_resolved": "0.95 eV"}}}, "known_limit": "Our DFT code often warns that a k-mesh, which is shifted off Γ, lacks the crystal's symmetry. For 107 bulk crystals with that warning, the HSE06 gaps were within 0.1 eV of VASP's. Its effect on the slabs is untested.", "warnings": ["Nothing tests how far the two crystals would react in time, or whether this interface could be grown. Other faces, endings or oxygen contents can give very different values."], "substrate": {"formula": "RbN3", "space_group": "I4/mcm", "lattice_lengths_A": [6.255, 6.255, 7.357], "face": "(112)", "cells_in_the_ending": 1, "outer_planes_before_relaxing": "N, Rb₂N₄ at 0.8 Å, N at 1.5 Å, N at 2.8 Å", "on_the_relaxed_bare_face": "each element's outermost atom lies at a depth of 0.0 Å for N and 0.5 Å for Rb", "hse06_gap_eV": 5.56, "r2scan_rvv10_gap_without_spin_orbit_coupling_eV": 4.67, "spin_orbit_coupling_included": true, "bare_ionisation_energy_eV": 5.42, "bare_electron_affinity_eV": -0.13}, "film": {"formula": "CuAlO2", "space_group": "R-3m", "lattice_lengths_A": [2.834, 2.834, 16.945], "face": "(01-12)", "cells_in_the_ending": 1, "outer_planes_before_relaxing": "O, CuAl at 0.5 Å, O at 1.0 Å, O at 2.4 Å", "on_the_relaxed_bare_face": "each element's outermost atom lies at a depth of 0.0 Å for O, 0.5 Å for Cu and 0.6 Å for Al", "note": "The lattice lengths are the unstrained crystal's, and the bare levels the strained film's.", "hse06_gap_eV": 3.5, "r2scan_rvv10_gap_without_spin_orbit_coupling_eV": 2.24, "spin_orbit_coupling_included": true, "bare_ionisation_energy_eV": 6.01, "bare_electron_affinity_eV": 2.51}, "fit": "3 cells of CuAlO₂(01-12) on 1 of RbN₃(112), with [01-1-1] along [11-1], in 50.9 Å² and 152 atoms; the film is strained by +4.0% and −2.2% in the plane and −0.1% along its normal", "values": {"valence_offset_eV": 1.82, "conduction_offset_eV": -0.24, "work_of_separation_J_per_m2": 0.79, "shortest_distance_across_A": 2.1, "interface_dipole_eV": 2.41, "alignment": "straddling (type I), with the lower conduction edge in CuAlO₂ and the higher valence edge in CuAlO₂"}, "standard_errors": {}, "definitions": {"valence_offset_eV": "The film's valence edge less the substrate's.", "conduction_offset_eV": "The film's conduction edge less the substrate's.", "work_of_separation_J_per_m2": "The energy to part the interface into two relaxed slabs, with the film still strained.", "shortest_distance_across_A": "The shortest distance between an atom of the substrate and one of the film.", "interface_dipole_eV": "How far joining raises the film's levels against the substrate's, from where a common vacuum level puts them."}, "search": ["the learned potential PET-MAD, with D3's dispersion, relaxed 32 placings, and has a work of separation of 0.90 J/m² for this one", "RbN₃ ends, before relaxing and in one cell of its face, in N, Rb₂N₄ at 0.8 Å, N at 1.5 Å, N at 2.8 Å", "CuAlO₂ ends, before relaxing and in one cell of its face, in O, CuAl at 0.5 Å, O at 1.0 Å, O at 2.4 Å"], "other_endings": [], "bonding": "shortest distance across 2.10 Å (Al–N, the film's atom first); contacts within 1.17 times their covalent radii and 0.7 Å of both atoms' shortest: Al–N 3.9 per nm² at 2.10–2.16 Å, O–Rb 5.9 per nm² at 2.73–3.15 Å, Cu–Rb 3.9 per nm² at 3.15–3.26 Å", "structure": {"cell_A": [[5.753, 0.0, 0.0], [0.0, 8.846, 0.0], [0.0, 0.0, 51.2]], "symbols": "N Rb Rb N N N N N N Rb Rb N N N N N N Rb Rb N N N N N N Rb Rb N N N N N N Rb Rb N N N N N N Rb Rb N N N N N N Rb Rb N N N N N O Cu Al O O Cu Al O O Cu Al O O Cu Al O O Cu Al O O Cu Al O O Cu Al O O Cu Al O O Cu Al O O Cu Al O O Cu Al O O Cu Al O O Cu Al O O Cu Al O O Cu Al O O Cu Al O O Cu Al O O Cu Al O O Cu Al O O Cu Al O O Cu Al O O Cu Al O O Cu Al O O Cu Al O", "substrate_atoms": 56, "positions_from_the_learned_potential_A": [[0.12, 6.64, 6.84], [1.95, 8.81, 7.27], [1.95, 4.46, 7.27], [4.86, 6.64, 7.42], [4.84, 2.22, 7.36], [4.84, 1.04, 7.37], [4.85, 3.39, 7.35], [3.83, 6.64, 8.0], [2.27, 2.22, 9.28], [4.3, 4.43, 10.14], [4.29, 8.84, 10.15], [1.41, 2.22, 10.08], [1.42, 6.63, 10.11], [1.42, 5.46, 10.12], [1.42, 7.81, 10.11], [0.55, 2.22, 10.88], [4.71, 6.63, 12.24], [0.92, -0.0, 13.0], [0.92, 4.42, 13.0], [3.8, 6.63, 13.0], [3.8, 2.21, 13.0], [3.8, 1.03, 13.0], [3.8, 3.39, 13.0], [2.89, 6.63, 13.75], [1.31, 2.21, 15.07], [3.27, 4.42, 15.82], [3.27, -0.0, 15.82], [0.4, 2.21, 15.82], [0.4, 6.63, 15.82], [0.4, 5.45, 15.82], [0.4, 7.82, 15.82], [5.24, 2.21, 16.58], [3.66, 6.63, 17.9], [5.62, -0.0, 18.65], [5.62, 4.42, 18.65], [2.75, 6.63, 18.65], [2.75, 2.21, 18.65], [2.75, 1.03, 18.65], [2.75, 3.39, 18.65], [1.84, 6.63, 19.41], [0.26, 2.2, 20.83], [2.25, 4.4, 21.51], [2.3, 0.0, 21.43], [5.12, 2.2, 21.58], [5.16, 6.63, 21.56], [5.13, 5.45, 21.56], [5.19, 7.8, 21.57], [4.22, 2.19, 22.34], [2.65, 6.69, 23.5], [4.76, 0.04, 24.39], [4.59, 4.4, 24.4], [2.05, 6.76, 24.49], [1.67, 2.24, 24.89], [1.71, 1.13, 25.31], [1.63, 3.33, 24.5], [1.43, 6.84, 25.49], [2.51, 3.96, 44.36], [0.74, 3.96, 43.83], [3.42, 2.49, 43.77], [4.7, 3.96, 43.37], [3.15, 2.48, 41.95], [1.39, 2.48, 41.44], [4.28, 3.96, 41.48], [5.38, 2.48, 40.94], [3.79, 3.96, 39.65], [2.03, 3.96, 39.11], [4.9, 2.48, 39.11], [0.27, 3.95, 38.58], [4.45, 2.49, 37.29], [2.69, 2.48, 36.75], [5.57, 3.96, 36.76], [0.94, 2.48, 36.22], [5.12, 3.97, 34.93], [3.36, 3.96, 34.4], [0.49, 2.48, 34.4], [1.61, 3.95, 33.87], [0.03, 2.49, 32.58], [4.03, 2.48, 32.04], [1.15, 3.96, 32.04], [2.27, 2.47, 31.52], [0.68, 3.95, 30.24], [4.68, 3.95, 29.74], [1.79, 2.47, 29.68], [2.92, 3.95, 29.24], [1.34, 2.52, 27.83], [5.29, 2.53, 27.43], [2.59, 3.96, 27.44], [3.57, 2.52, 26.81], [2.51, 6.91, 44.36], [0.74, 6.9, 43.83], [3.42, 5.43, 43.77], [4.7, 6.9, 43.37], [3.15, 5.43, 41.95], [1.39, 5.43, 41.44], [4.28, 6.91, 41.48], [5.38, 5.43, 40.94], [3.79, 6.91, 39.65], [2.03, 6.9, 39.11], [4.9, 5.43, 39.11], [0.27, 6.9, 38.58], [4.45, 5.44, 37.29], [2.69, 5.43, 36.75], [5.57, 6.91, 36.76], [0.94, 5.42, 36.22], [5.12, 6.92, 34.93], [3.36, 6.9, 34.4], [0.49, 5.43, 34.4], [1.61, 6.9, 33.87], [0.03, 5.44, 32.58], [4.03, 5.43, 32.04], [1.15, 6.91, 32.04], [2.27, 5.44, 31.52], [0.66, 6.91, 30.23], [4.65, 6.9, 29.69], [1.78, 5.44, 29.69], [2.89, 6.9, 29.16], [1.31, 5.38, 27.87], [5.25, 5.4, 27.47], [2.46, 6.9, 27.27], [3.52, 5.41, 26.81], [2.51, 1.01, 44.36], [0.74, 1.01, 43.83], [3.42, 8.38, 43.77], [4.7, 1.01, 43.37], [3.15, 8.38, 41.95], [1.39, 8.38, 41.44], [4.28, 1.01, 41.48], [5.38, 8.38, 40.94], [3.79, 1.01, 39.65], [2.03, 1.01, 39.11], [4.9, 8.38, 39.11], [0.27, 1.0, 38.58], [4.45, 8.39, 37.29], [2.69, 8.38, 36.75], [5.57, 1.01, 36.76], [0.94, 8.37, 36.22], [5.12, 1.02, 34.93], [3.36, 1.01, 34.4], [0.49, 8.38, 34.4], [1.61, 1.0, 33.87], [0.03, 8.39, 32.58], [4.03, 8.38, 32.04], [1.15, 1.01, 32.04], [2.27, 8.38, 31.51], [0.67, 1.01, 30.23], [4.66, 1.01, 29.68], [1.79, 8.38, 29.66], [2.9, 1.02, 29.15], [1.29, 8.39, 27.85], [5.23, 8.36, 27.51], [2.51, 1.01, 27.25], [3.53, 8.36, 26.83]], "relaxed_positions_A": [[0.12, 6.64, 6.84], [1.95, 8.81, 7.27], [1.95, 4.46, 7.27], [4.86, 6.64, 7.42], [4.84, 2.22, 7.36], [4.84, 1.04, 7.37], [4.85, 3.39, 7.35], [3.83, 6.64, 8.0], [2.27, 2.22, 9.28], [4.3, 4.43, 10.14], [4.29, 8.84, 10.15], [1.41, 2.22, 10.08], [1.42, 6.63, 10.11], [1.42, 5.46, 10.12], [1.42, 7.81, 10.11], [0.55, 2.22, 10.88], [4.71, 6.63, 12.24], [0.92, 0.0, 13.0], [0.92, 4.42, 13.0], [3.8, 6.63, 13.0], [3.8, 2.21, 13.0], [3.8, 1.03, 13.0], [3.8, 3.39, 13.0], [2.89, 6.63, 13.75], [1.31, 2.21, 15.07], [3.27, 4.42, 15.82], [3.27, 0.0, 15.82], [0.4, 2.21, 15.82], [0.4, 6.63, 15.82], [0.4, 5.45, 15.82], [0.4, 7.82, 15.82], [5.24, 2.21, 16.58], [3.66, 6.63, 17.9], [5.62, 0.0, 18.65], [5.62, 4.42, 18.65], [2.75, 6.63, 18.65], [2.75, 2.21, 18.65], [2.75, 1.03, 18.65], [2.75, 3.39, 18.65], [1.84, 6.63, 19.41], [0.25, 2.21, 20.75], [2.24, 4.41, 21.52], [2.28, 0.03, 21.47], [5.11, 2.2, 21.52], [5.15, 6.65, 21.51], [5.12, 5.47, 21.51], [5.17, 7.82, 21.52], [4.22, 2.19, 22.29], [2.67, 6.7, 23.44], [4.77, 0.03, 24.41], [4.59, 4.37, 24.42], [2.05, 6.75, 24.43], [1.67, 2.18, 24.73], [1.72, 1.11, 25.22], [1.61, 3.24, 24.25], [1.42, 6.81, 25.43], [2.5, 3.96, 44.33], [0.74, 3.96, 43.8], [3.42, 2.49, 43.74], [4.7, 3.96, 43.34], [3.14, 2.48, 41.92], [1.38, 2.48, 41.41], [4.28, 3.96, 41.45], [5.38, 2.48, 40.91], [3.79, 3.96, 39.62], [2.02, 3.96, 39.08], [4.9, 2.48, 39.09], [0.27, 3.95, 38.55], [4.44, 2.49, 37.26], [2.69, 2.48, 36.73], [5.57, 3.96, 36.73], [0.94, 2.48, 36.2], [5.11, 3.97, 34.91], [3.36, 3.96, 34.37], [0.48, 2.48, 34.37], [1.6, 3.95, 33.84], [0.03, 2.49, 32.55], [4.03, 2.48, 32.01], [1.15, 3.96, 32.02], [2.27, 2.47, 31.48], [0.67, 3.95, 30.21], [4.66, 3.95, 29.72], [1.77, 2.47, 29.65], [2.9, 3.95, 29.2], [1.32, 2.52, 27.78], [5.26, 2.53, 27.39], [2.57, 3.96, 27.42], [3.54, 2.53, 26.76], [2.5, 6.91, 44.33], [0.74, 6.9, 43.8], [3.42, 5.43, 43.74], [4.7, 6.91, 43.34], [3.14, 5.43, 41.92], [1.38, 5.43, 41.41], [4.28, 6.91, 41.45], [5.38, 5.43, 40.91], [3.79, 6.91, 39.62], [2.02, 6.91, 39.08], [4.9, 5.43, 39.09], [0.27, 6.9, 38.55], [4.44, 5.44, 37.26], [2.69, 5.43, 36.73], [5.57, 6.91, 36.73], [0.94, 5.43, 36.2], [5.11, 6.92, 34.91], [3.36, 6.91, 34.37], [0.48, 5.43, 34.37], [1.6, 6.9, 33.84], [0.03, 5.44, 32.55], [4.03, 5.43, 32.01], [1.15, 6.91, 32.02], [2.26, 5.44, 31.48], [0.64, 6.91, 30.2], [4.63, 6.9, 29.68], [1.76, 5.44, 29.66], [2.87, 6.9, 29.12], [1.29, 5.39, 27.83], [5.23, 5.41, 27.45], [2.44, 6.9, 27.26], [3.5, 5.41, 26.77], [2.5, 1.01, 44.33], [0.74, 1.01, 43.8], [3.42, 8.38, 43.74], [4.7, 1.01, 43.34], [3.14, 8.38, 41.92], [1.38, 8.38, 41.41], [4.28, 1.01, 41.45], [5.38, 8.38, 40.91], [3.79, 1.01, 39.62], [2.02, 1.01, 39.08], [4.9, 8.38, 39.09], [0.27, 1.0, 38.55], [4.44, 8.39, 37.26], [2.69, 8.38, 36.73], [5.57, 1.01, 36.73], [0.94, 8.37, 36.2], [5.11, 1.02, 34.91], [3.36, 1.01, 34.37], [0.48, 8.38, 34.37], [1.6, 1.0, 33.84], [0.03, 8.39, 32.55], [4.03, 8.38, 32.01], [1.15, 1.01, 32.02], [2.27, 8.38, 31.47], [0.65, 1.01, 30.19], [4.64, 1.02, 29.67], [1.77, 8.38, 29.63], [2.88, 1.02, 29.11], [1.27, 8.39, 27.81], [5.21, 8.36, 27.49], [2.49, 1.01, 27.24], [3.51, 8.36, 26.78]], "largest_force_eV_per_A": 0.041}, "run_times": ["structure search with the learned potential PET-MAD and D3 (152 atoms): 496 s on 16 vCPUs (AMD EPYC).", "r²SCAN+rVV10 potentials and edges of a bulk crystal in our DFT code, 2 runs (4 to 8 atoms): 5 to 7 s each on 16 vCPUs (AMD EPYC).", "HSE06 band edges of a bulk crystal in our DFT code, 2 runs (4 to 8 atoms): 6 to 7 s each on 16 vCPUs (AMD EPYC).", "r²SCAN+rVV10 relaxation of a slab in our DFT code, 3 runs (56 to 152 atoms): 87 to 804 s each on 16 vCPUs (AMD EPYC, Intel Xeon).", "r²SCAN+rVV10 single point of a slab in our DFT code, 3 runs (56 to 152 atoms): 18 to 332 s each on 16 vCPUs (AMD EPYC, Intel Xeon)."]}